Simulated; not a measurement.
{"formula": "EuScIn6", "space_group": "P4/mmm", "property": "magnetic ground state among collinear orders", "method": {"name": "r²SCAN", "program": "dft", "known_error": "On compounds whose moments are Eu's in our tests, it told rightly whether a magnet has a net moment or is an antiferromagnet in 40 of 65, gave a net moment to 25 of the 51 antiferromagnets, and gave moments to all 6 that have no magnetic order. Its competing phases and elements may have used any of our builds. Put on one zero, their energies agreed within 0.13 meV per atom in nine of ten, but about one magnetic run in fifty ended in another state."}, "notes": ["The moments are spins alone, and a site's is that within a sphere whose radius is about 0.4 of its atom's shortest bond.", "r²SCAN puts Eu's filled 4f levels too high, which narrows the gap of a compound of divalent Eu or closes it, and its volume can be 5% too small.", "r²SCAN can choose the wrong magnetic order in a metal."], "caution": "Some of these results are doubtful; see the notes after them.", "values": {"magnetic_order": "antiferromagnetic", "kind_of_order_is_decided_in_this_method": true, "net_moment_μB_per_formula_unit": 0.0, "site_moments_μB": {"Eu": [6.82, -6.82]}, "list_of_orders": [{"order": "the ground state's order (spins opposed in all of the Eu–Eu pairs at 4.61 Å and all at 9.14 Å)", "energy_meV_per_magnetic_atom": -24}, {"order": "spins opposed in all of the Eu–Eu pairs at 4.61 Å and none at 9.14 Å", "energy_meV_per_magnetic_atom": -19.0}, {"order": "spins opposed in half of the Eu–Eu pairs at 4.61 Å and all at 9.14 Å", "energy_meV_per_magnetic_atom": -3.7}, {"order": "spins opposed in half of the Eu–Eu pairs at 4.61 Å and none at 9.14 Å", "energy_meV_per_magnetic_atom": -1.7}, {"order": "parallel spins", "energy_meV_per_magnetic_atom": 0}]}, "structure": {"cell": {"a": 4.6, "c": 9.161}, "sites": [["Eu", "1a", 0, 0, 0], ["Sc", "1b", 0, 0, 0.5], ["In", "1c", 0.5, 0.5, 0], ["In", "1d", 0.5, 0.5, 0.5], ["In", "4i", 0, 0.5, 0.2606]], "relaxed_in": "r²SCAN", "starting_structure": "a guess, made by putting other elements into another crystal's structure, and relaxing or resizing it with learned potentials"}, "ground_state": {"method": "r²SCAN", "program": "dft", "energy_above_hull_meV_per_atom": 0}, "notes_on_the_results": {"notes": ["By their coarse meshes of k-points, the list's energies can be several meV off.", "Spins are opposed in all of the Eu–Eu pairs at 4.60 Å and in none at 6.51 Å. The spins form alternating (111) layers, 3.1 Å apart.", "This is the lowest state found from six collinear starts. The list's distances and energies, per Eu, are from rougher runs with fewer k-points, on the structure relaxed from parallel spins. With the two compared states relaxed and with the full k-points, this state lies 24 meV per Eu below parallel spins. The list leaves out further states, from +2.5 up."]}}